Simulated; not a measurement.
{"series": "Thermal ALD on Co(0001) with CH3OH", "what_changes": "the metal's precursor", "about": "These values are gathered from the members' own records, and the series may have further members that aren't given here. A pair of members is compared in the methods that have both. The methods disagree on it if two put it in opposite orders, each by more than any stated margin, and it's otherwise too close to tell if one is within that margin. Signs are counted likewise. A percentage is null where the mean size is within the margin. Agreement between methods doesn't show that they're right.", "quantities": [{"quantity": "the lowest temperature at which the film grows, limited or not, in K", "methods_and_checks": ["Our own mean-field simulations of thermal ALD on one face of the film, every 25 °C from 50 to 650 °C, with rate constants from plane-wave DFT: rev-vdW-DF2's structures and vibrations, and each functional's single points. Doses are 10 Pa of the precursor for 2 s and 100 Pa of each co-reactant for 10 s. optB88-vdW is close kin to rev-vdW-DF2, and RPBE has no dispersion, which can give a molecule a false barrier to landing. The model has only the film's own surface and buries free carbon only where a quantity says so, so it can miss the decomposition that ends a real window. It assumes that by-products never return, so that an uphill cycle can run, that a dose of Si or B limits itself, and that just one layer of a compound film can react in a cycle, and mixes freely. It also assumes that H and a co-reactant's own species don't crowd the precursor's, though in DFT's layers they do. Many windows rest on that, so a note gives rev-vdW-DF2's value with shared crowding where it differs. Each cycle has its own list of steps, whose choice can change a carbon-bearing precursor's growth hundreds of times, and decide whether there is any. A full layer can jam, since a step's products need their whole size in it, which can give a false lack of growth. Growth can be very sensitive to those sizes: making one residue 7% smaller cut one cycle's a hundredfold, and giving fragments that differ only in H their own sizes, in place of one, moved some onsets by over 200 K, in several functionals alike. Growth counts as the film's where it's near its composition, the precursor doesn't go on depositing with its residues, and no one foreign solid stays favoured, with over one atom a nm² of its foreign elements on the face, through all the doses (in unlimited growth, the precursor's) of the last cycle, or of most of the last ones where they swing. One usually is after some dose, so a real film may be impure. Growth doesn't count as self-limited where a longer dose of the precursor, or of a co-reactant with Al or Zn, was found to raise the deposit steeply, to several layers. All four functionals put every checked deposition from a halide, a carbonyl or RuO4 too far uphill, by about half of its enthalpy's mean size, so a lack of growth, or etching, may be false even where they agree. This model missed our pass mark against published processes (70% of each outcome right, and temperatures within 50 K, better than guessing their median and 75% in order). So did an earlier version, whose cases guided its changes. It ran at its own doses, on flat faces, and is fitted to no case, but wasn't built blind to any. Growth counted, self-limited or not, at any temperature that the paper tried, unless one foreign solid stayed favoured. The figures are rev-vdW-DF2's. Its new cases are too few for a pass. Of 6 processes that grew the metal, it grew it in 3, but all of those are just old cases with one more dose. In 6 that grew an oxide or a nitride, it grew no metal, but nothing else either. For 7 precursors, its temperatures of decomposition were a mean 219 K from the published ones (42% of the absolute temperature; +162 K with its sign), or 120 K (23%; +40 K) if their carbon can become graphite, against 85 K for guessing their median. Many of the published ones are only upper bounds, and one is disputed. On the old cases, which are no test of the changes, it grew the metal in 19 of the 24 that did (RPBE in 4, and rev-vdW-DF2 in 2 if every adsorbate crowds every other), and wrongly in 3 of the 11 that didn't. It was off by 78 K (16%; +58 K) in 18 lowest reported temperatures of growth, against 47 K for guessing, and by 267 K (50%; +255 K) in 8 of decomposition, or 126 K (24%; +37 K) with graphite, against 86 K. Temperatures outside 50 to 650 °C count as those ends, and without graphite 9 of the 15 precursors didn't decompose below 650 °C. Most of the processes that grew the metal burn the ligands of Ru, Rh or Ir, and none confirms the model's growth from a chloride, or of a silicide or an aluminide. The model also missed our pass mark on published processes for Co, Cu, Ni, Pt, W and four nitrides, with no silicide or aluminide among them. They were listed beforehand, but the model was then changed after runs on closely related cycles, and a few weren't calculated. In rev-vdW-DF2 it grew the metal in 13 of 15 that did (7 if every adsorbate crowds every other, and 4 in RPBE), though two of those were only a Cu precursor's own decomposition. The count stayed at 13 until more of nitrogen's steps were added, which made it 14, but that came after these results had been seen, so the gain is no test. It grew the metal in just 2 of 12 more that had been set aside as poorer tests. It grew a conducting nitride in 2 of 10 that did, and only from 450 °C. Of 28 that gave an oxide, another nitride or nothing, it wrongly grew the conductor in 11 (4 with that crowding), and nothing in 14. With O₂ or O₃ as the only co-reactant, all 12 processes of Co, Cu, Ni and W really gave oxides, but it gave the metal in 7. It was off by a mean 122 K (23% of the absolute temperature; +89 K with its sign) in 11 lowest reported temperatures of growth, most of all on the nitrides, against 79 K for guessing their median. In 11 temperatures of decomposition, many only bounds and none on Cu or Ni, it was off by 264 K (51%; +264 K), or 135 K (26%; +84 K) with graphite, against 66 K. Those figures count as 650 °C the 2 that didn't grow below that, and the 7 that didn't decompose (1 with graphite)."], "members": [{"member": "Co(CH2CHCH2)(CO)3", "note": "None up to 923 K in rev-vdW-DF2, r²SCAN+rVV10, optB88-vdW and RPBE. How much of it would form wasn't calculated. With no Hubbard U, rev-vdW-DF2 forms CoO from its elements with a static energy of -1.58 eV, 32% less in size than r²SCAN+rVV10's -2.33, so it may miss an oxide. The precursor's carbon has no sink in the model's main runs, so any that stays shuts the face, and limits the growth by assumption. A lack of deposition by the precursor alone, or a window's upper end, is therefore no sign that it's stable. In the other limit, if its carbon can also become graphite with no barrier, which may be too easy, the precursor alone first goes on depositing at 100 °C in rev-vdW-DF2. Only bare C atoms and chains become graphite, so any other fragments can jam the face, and delay that by over 100 K. Near or below the simulated amounts of C*, DFT's layers rebuild the face or react, so their saturation is unsure, and a real face may go on reacting."}, {"member": "Co(CO)3(NO)", "note": "None up to 923 K in optB88-vdW. In optB88-vdW it may lie at a temperature above 673 K whose equations couldn't be integrated. With shared crowding, 923 K. How much of it would form wasn't calculated. With no Hubbard U, rev-vdW-DF2 forms CoO from its elements with a static energy of -1.58 eV, 32% less in size than r²SCAN+rVV10's -2.33, so it may miss an oxide. At 275 to 350 °C in RPBE the deposit rises in step with the precursor's dose, though the precursor alone deposits almost nothing. That run has only the shared steps, and may crowd the precursor's own O, N or Si differently, so either result may be false. The precursor's carbon has no sink in the model's main runs, so any that stays shuts the face, and limits the growth by assumption. A lack of deposition by the precursor alone, or a window's upper end, is therefore no sign that it's stable. In the other limit, if its carbon can also become graphite with no barrier, which may be too easy, the precursor alone first goes on depositing at 225 °C in rev-vdW-DF2. Only bare C atoms and chains become graphite, so any other fragments can jam the face, and delay that by over 100 K.", "rev-vdW-DF2": 898.0, "RPBE": 498.0}, {"member": "Co(EtCp)2", "note": "None up to 923 K in rev-vdW-DF2, r²SCAN+rVV10, optB88-vdW and RPBE. With no Hubbard U, rev-vdW-DF2 forms CoO from its elements with a static energy of -1.58 eV, 32% less in size than r²SCAN+rVV10's -2.33, so it may miss an oxide. The precursor's carbon has no sink in the model's main runs, so any that stays shuts the face, and limits the growth by assumption. A lack of deposition by the precursor alone, or a window's upper end, is therefore no sign that it's stable. In the other limit, if its carbon can also become graphite with no barrier, which may be too easy, the precursor alone first goes on depositing at 200 °C in rev-vdW-DF2. Only bare C atoms and chains become graphite, so any other fragments can jam the face, and delay that by over 100 K. Near or below the simulated amounts of C*, DFT's layers rebuild the face or react, so their saturation is unsure, and a real face may go on reacting."}, {"member": "Co(Me-amd)2", "note": "None up to 923 K in rev-vdW-DF2, r²SCAN+rVV10, optB88-vdW and RPBE. With no Hubbard U, rev-vdW-DF2 forms CoO from its elements with a static energy of -1.58 eV, 32% less in size than r²SCAN+rVV10's -2.33, so it may miss an oxide. The precursor's carbon has no sink in the model's main runs, so any that stays shuts the face, and limits the growth by assumption. A lack of deposition by the precursor alone, or a window's upper end, is therefore no sign that it's stable. In the other limit, if its carbon can also become graphite with no barrier, which may be too easy, the precursor alone first goes on depositing at 250 °C in rev-vdW-DF2. Only bare C atoms and chains become graphite, so any other fragments can jam the face, and delay that by over 100 K. Each functional takes free Co(Me-amd)2 at its own lowest spin, with 1 unpaired electron in rev-vdW-DF2, but 3 in r²SCAN+rVV10. On the face they all began from rev-vdW-DF2's spin, so one that favours another may bind it too weakly, by up to several tenths of an eV. Near or below the simulated amounts of C*, DFT's layers rebuild the face or react, so their saturation is unsure, and a real face may go on reacting."}, {"member": "Co(acac)2", "note": "None up to 923 K in rev-vdW-DF2, r²SCAN+rVV10, optB88-vdW and RPBE. With no Hubbard U, rev-vdW-DF2 forms CoO from its elements with a static energy of -1.58 eV, 32% less in size than r²SCAN+rVV10's -2.33, so it may miss an oxide. The precursor's carbon has no sink in the model's main runs, so any that stays shuts the face, and limits the growth by assumption. A lack of deposition by the precursor alone, or a window's upper end, is therefore no sign that it's stable. In the other limit, if its carbon can also become graphite with no barrier, which may be too easy, the precursor alone first goes on depositing at 150 °C in rev-vdW-DF2. Only bare C atoms and chains become graphite, so any other fragments can jam the face, and delay that by over 100 K. Each functional takes free Co(acac)2 at its own lowest spin, with 1 unpaired electron in rev-vdW-DF2, but 3 in r²SCAN+rVV10. On the face they all began from rev-vdW-DF2's spin, so one that favours another may bind it too weakly, by up to several tenths of an eV. Near or below the simulated amounts of C*, DFT's layers rebuild the face or react, so their saturation is unsure, and a real face may go on reacting."}, {"member": "Co(acac)3", "note": "None up to 923 K in rev-vdW-DF2, r²SCAN+rVV10, optB88-vdW and RPBE. With no Hubbard U, rev-vdW-DF2 forms CoO from its elements with a static energy of -1.58 eV, 32% less in size than r²SCAN+rVV10's -2.33, so it may miss an oxide. As the precursor lands, a ligand already lets go of much of its hold on the metal, so its binding includes that, and its first barriers aren't those of the whole molecule. Whether a search finds such a form is partly chance, and can make similar precursors' binding differ by over 2 eV. The precursor's carbon has no sink in the model's main runs, so any that stays shuts the face, and limits the growth by assumption. A lack of deposition by the precursor alone, or a window's upper end, is therefore no sign that it's stable. In the other limit, if its carbon can also become graphite with no barrier, which may be too easy, the precursor alone first goes on depositing at 175 °C in rev-vdW-DF2. Only bare C atoms and chains become graphite, so any other fragments can jam the face, and delay that by over 100 K. Near or below the simulated amounts of C*, DFT's layers rebuild the face or react, so their saturation is unsure, and a real face may go on reacting."}, {"member": "Co(iPr-amd)2", "note": "None up to 923 K in rev-vdW-DF2, r²SCAN+rVV10, optB88-vdW and RPBE. With no Hubbard U, rev-vdW-DF2 forms CoO from its elements with a static energy of -1.58 eV, 32% less in size than r²SCAN+rVV10's -2.33, so it may miss an oxide. As the precursor lands, a ligand already lets go of much of its hold on the metal, so its binding includes that, and its first barriers aren't those of the whole molecule. Whether a search finds such a form is partly chance, and can make similar precursors' binding differ by over 2 eV. The precursor's carbon has no sink in the model's main runs, so any that stays shuts the face, and limits the growth by assumption. A lack of deposition by the precursor alone, or a window's upper end, is therefore no sign that it's stable. In the other limit, if its carbon can also become graphite with no barrier, which may be too easy, the precursor alone first goes on depositing at 375 °C in rev-vdW-DF2. Only bare C atoms and chains become graphite, so any other fragments can jam the face, and delay that by over 100 K. Each functional takes free Co(iPr-amd)2 at its own lowest spin, with 1 unpaired electron in rev-vdW-DF2, but 3 in r²SCAN+rVV10 and 3 in RPBE. On the face they all began from rev-vdW-DF2's spin, so one that favours another may bind it too weakly, by up to several tenths of an eV. Near or below the simulated amounts of C*, DFT's layers rebuild the face or react, so their saturation is unsure, and a real face may go on reacting."}, {"member": "Co(tmeda)Cl2", "note": "None up to 923 K in rev-vdW-DF2, r²SCAN+rVV10, optB88-vdW and RPBE. The cycles already deposit from 848 K in rev-vdW-DF2 (solid C), 923 K in r²SCAN+rVV10 (solid C) and 848 K in optB88-vdW (solid C), and only the favouring of that solid keeps this from counting. How much of it would form wasn't calculated. With no Hubbard U, rev-vdW-DF2 forms CoO from its elements with a static energy of -1.58 eV, 32% less in size than r²SCAN+rVV10's -2.33, so it may miss an oxide. The precursor's carbon has no sink in the model's main runs, so any that stays shuts the face, and limits the growth by assumption. A lack of deposition by the precursor alone, or a window's upper end, is therefore no sign that it's stable. In the other limit, if its carbon can also become graphite with no barrier, which may be too easy, the precursor alone still stops up to 650 °C in rev-vdW-DF2. Other residues, or fragments that don't reach bare C, can still shut the face, so that is no sign of stability either."}, {"member": "Co2(CO)8", "note": "None up to 923 K in rev-vdW-DF2, r²SCAN+rVV10 and optB88-vdW. Perhaps lower in RPBE. The cycles already deposit from 323 K in rev-vdW-DF2 (solid C), 323 K in r²SCAN+rVV10 (solid C) and 323 K in optB88-vdW (solid C), and only the favouring of that solid keeps this from counting. How much of it would form wasn't calculated. With no Hubbard U, rev-vdW-DF2 forms CoO from its elements with a static energy of -1.58 eV, 32% less in size than r²SCAN+rVV10's -2.33, so it may miss an oxide. The precursor's carbon has no sink in the model's main runs, so any that stays shuts the face, and limits the growth by assumption. A lack of deposition by the precursor alone, or a window's upper end, is therefore no sign that it's stable. In the other limit, if its carbon can also become graphite with no barrier, which may be too easy, the precursor alone first goes on depositing at 50 °C in rev-vdW-DF2. Only bare C atoms and chains become graphite, so any other fragments can jam the face, and delay that by over 100 K. Near or below the simulated amounts of C*, DFT's layers rebuild the face or react, so their saturation is unsure, and a real face may go on reacting.", "RPBE": 323.0}, {"member": "CoCl2", "note": "None up to 923 K in RPBE. For this halide the functionals may err downhill. rev-vdW-DF2's enthalpy of 1/2 [CoCl2]2(g) → Co(s) + Cl2(g) at 25 °C is 0.99 eV, 40% under ωB97M-V's 1.66 (which uses the metal's measured sublimation), and optB88-vdW's is near it. So their growth, above all by the precursor alone, may be false or begin too cold. With no Hubbard U, rev-vdW-DF2 forms CoO from its elements with a static energy of -1.58 eV, 32% less in size than r²SCAN+rVV10's -2.33, so it may miss an oxide. In rev-vdW-DF2 CoCl2's dose is over 10,000 times its vapour pressure at 50 to 225 °C, so it would probably just condense there. The model doesn't let it, so any growth there may be false.", "rev-vdW-DF2": 573.0, "r²SCAN+rVV10": 898.0, "optB88-vdW": 623.0}, {"member": "CoCp(CO)2", "note": "None up to 923 K in rev-vdW-DF2, r²SCAN+rVV10, optB88-vdW and RPBE. The cycles already deposit from 898 K in r²SCAN+rVV10 (solid C), and only the favouring of that solid keeps this from counting. How much of it would form wasn't calculated. With no Hubbard U, rev-vdW-DF2 forms CoO from its elements with a static energy of -1.58 eV, 32% less in size than r²SCAN+rVV10's -2.33, so it may miss an oxide. The precursor's carbon has no sink in the model's main runs, so any that stays shuts the face, and limits the growth by assumption. A lack of deposition by the precursor alone, or a window's upper end, is therefore no sign that it's stable. In the other limit, if its carbon can also become graphite with no barrier, which may be too easy, the precursor alone first goes on depositing at 225 °C in rev-vdW-DF2. Only bare C atoms and chains become graphite, so any other fragments can jam the face, and delay that by over 100 K. Near or below the simulated amounts of C*, DFT's layers rebuild the face or react, so their saturation is unsure, and a real face may go on reacting."}, {"member": "CoCp2", "note": "None up to 923 K in rev-vdW-DF2, r²SCAN+rVV10, optB88-vdW and RPBE. With no Hubbard U, rev-vdW-DF2 forms CoO from its elements with a static energy of -1.58 eV, 32% less in size than r²SCAN+rVV10's -2.33, so it may miss an oxide. The precursor's carbon has no sink in the model's main runs, so any that stays shuts the face, and limits the growth by assumption. A lack of deposition by the precursor alone, or a window's upper end, is therefore no sign that it's stable. In the other limit, if its carbon can also become graphite with no barrier, which may be too easy, the precursor alone first goes on depositing at 200 °C in rev-vdW-DF2. Only bare C atoms and chains become graphite, so any other fragments can jam the face, and delay that by over 100 K. Near or below the simulated amounts of C*, DFT's layers rebuild the face or react, so their saturation is unsure, and a real face may go on reacting."}, {"member": "CoH(PF3)4", "note": "None up to 923 K in rev-vdW-DF2, r²SCAN+rVV10, optB88-vdW and RPBE. The cycles already deposit from 348 K in rev-vdW-DF2 (solid C), 498 K in r²SCAN+rVV10 (solid Co2P) and 323 K in optB88-vdW (solid C), and only the favouring of that solid keeps this from counting. How much of it would form wasn't calculated. With no Hubbard U, rev-vdW-DF2 forms CoO from its elements with a static energy of -1.58 eV, 32% less in size than r²SCAN+rVV10's -2.33, so it may miss an oxide. Growth counts as self-limited at 500 to 525 °C in rev-vdW-DF2; 600 to 650 °C in r²SCAN+rVV10, though it's unlimited at a lower temperature. Only thresholds tell the two apart, so it may still rise in step with the dose. "}]}, {"quantity": "the lowest temperature at which the precursor by itself goes on depositing its metal, or a carbide, nitride, oxide or phosphide of it, in K", "methods_and_checks": ["Our own mean-field simulations of thermal ALD on one face of the film, every 25 °C from 50 to 650 °C, with rate constants from plane-wave DFT: rev-vdW-DF2's structures and vibrations, and each functional's single points. Doses are 10 Pa of the precursor for 2 s and 100 Pa of each co-reactant for 10 s. optB88-vdW is close kin to rev-vdW-DF2, and RPBE has no dispersion, which can give a molecule a false barrier to landing. The model has only the film's own surface and buries free carbon only where a quantity says so, so it can miss the decomposition that ends a real window. It assumes that by-products never return, so that an uphill cycle can run, that a dose of Si or B limits itself, and that just one layer of a compound film can react in a cycle, and mixes freely. It also assumes that H and a co-reactant's own species don't crowd the precursor's, though in DFT's layers they do. Many windows rest on that, so a note gives rev-vdW-DF2's value with shared crowding where it differs. Each cycle has its own list of steps, whose choice can change a carbon-bearing precursor's growth hundreds of times, and decide whether there is any. A full layer can jam, since a step's products need their whole size in it, which can give a false lack of growth. Growth can be very sensitive to those sizes: making one residue 7% smaller cut one cycle's a hundredfold, and giving fragments that differ only in H their own sizes, in place of one, moved some onsets by over 200 K, in several functionals alike. Growth counts as the film's where it's near its composition, the precursor doesn't go on depositing with its residues, and no one foreign solid stays favoured, with over one atom a nm² of its foreign elements on the face, through all the doses (in unlimited growth, the precursor's) of the last cycle, or of most of the last ones where they swing. One usually is after some dose, so a real film may be impure. Growth doesn't count as self-limited where a longer dose of the precursor, or of a co-reactant with Al or Zn, was found to raise the deposit steeply, to several layers. All four functionals put every checked deposition from a halide, a carbonyl or RuO4 too far uphill, by about half of its enthalpy's mean size, so a lack of growth, or etching, may be false even where they agree. This model missed our pass mark against published processes (70% of each outcome right, and temperatures within 50 K, better than guessing their median and 75% in order). So did an earlier version, whose cases guided its changes. It ran at its own doses, on flat faces, and is fitted to no case, but wasn't built blind to any. Growth counted, self-limited or not, at any temperature that the paper tried, unless one foreign solid stayed favoured. The figures are rev-vdW-DF2's. Its new cases are too few for a pass. Of 6 processes that grew the metal, it grew it in 3, but all of those are just old cases with one more dose. In 6 that grew an oxide or a nitride, it grew no metal, but nothing else either. For 7 precursors, its temperatures of decomposition were a mean 219 K from the published ones (42% of the absolute temperature; +162 K with its sign), or 120 K (23%; +40 K) if their carbon can become graphite, against 85 K for guessing their median. Many of the published ones are only upper bounds, and one is disputed. On the old cases, which are no test of the changes, it grew the metal in 19 of the 24 that did (RPBE in 4, and rev-vdW-DF2 in 2 if every adsorbate crowds every other), and wrongly in 3 of the 11 that didn't. It was off by 78 K (16%; +58 K) in 18 lowest reported temperatures of growth, against 47 K for guessing, and by 267 K (50%; +255 K) in 8 of decomposition, or 126 K (24%; +37 K) with graphite, against 86 K. Temperatures outside 50 to 650 °C count as those ends, and without graphite 9 of the 15 precursors didn't decompose below 650 °C. Most of the processes that grew the metal burn the ligands of Ru, Rh or Ir, and none confirms the model's growth from a chloride, or of a silicide or an aluminide. The model also missed our pass mark on published processes for Co, Cu, Ni, Pt, W and four nitrides, with no silicide or aluminide among them. They were listed beforehand, but the model was then changed after runs on closely related cycles, and a few weren't calculated. In rev-vdW-DF2 it grew the metal in 13 of 15 that did (7 if every adsorbate crowds every other, and 4 in RPBE), though two of those were only a Cu precursor's own decomposition. The count stayed at 13 until more of nitrogen's steps were added, which made it 14, but that came after these results had been seen, so the gain is no test. It grew the metal in just 2 of 12 more that had been set aside as poorer tests. It grew a conducting nitride in 2 of 10 that did, and only from 450 °C. Of 28 that gave an oxide, another nitride or nothing, it wrongly grew the conductor in 11 (4 with that crowding), and nothing in 14. With O₂ or O₃ as the only co-reactant, all 12 processes of Co, Cu, Ni and W really gave oxides, but it gave the metal in 7. It was off by a mean 122 K (23% of the absolute temperature; +89 K with its sign) in 11 lowest reported temperatures of growth, most of all on the nitrides, against 79 K for guessing their median. In 11 temperatures of decomposition, many only bounds and none on Cu or Ni, it was off by 264 K (51%; +264 K), or 135 K (26%; +84 K) with graphite, against 66 K. Those figures count as 650 °C the 2 that didn't grow below that, and the 7 that didn't decompose (1 with graphite)."], "members": [{"member": "Co(CH2CHCH2)(CO)3", "note": "No temperature can be given in rev-vdW-DF2, optB88-vdW and RPBE. With shared crowding, 748 K. With no Hubbard U, rev-vdW-DF2 forms CoO from its elements with a static energy of -1.58 eV, 32% less in size than r²SCAN+rVV10's -2.33, so it may miss an oxide. The precursor's carbon has no sink in the model's main runs, so any that stays shuts the face, and limits the growth by assumption. A lack of deposition by the precursor alone, or a window's upper end, is therefore no sign that it's stable. In the other limit, if its carbon can also become graphite with no barrier, which may be too easy, the precursor alone first goes on depositing at 100 °C in rev-vdW-DF2. Only bare C atoms and chains become graphite, so any other fragments can jam the face, and delay that by over 100 K. Near or below the simulated amounts of C*, DFT's layers rebuild the face or react, so their saturation is unsure, and a real face may go on reacting."}, {"member": "Co(CO)3(NO)", "note": "No temperature can be given in RPBE. With no Hubbard U, rev-vdW-DF2 forms CoO from its elements with a static energy of -1.58 eV, 32% less in size than r²SCAN+rVV10's -2.33, so it may miss an oxide. At 275 to 350 °C in RPBE the deposit rises in step with the precursor's dose, though the precursor alone deposits almost nothing. That run has only the shared steps, and may crowd the precursor's own O, N or Si differently, so either result may be false. The precursor's carbon has no sink in the model's main runs, so any that stays shuts the face, and limits the growth by assumption. A lack of deposition by the precursor alone, or a window's upper end, is therefore no sign that it's stable. In the other limit, if its carbon can also become graphite with no barrier, which may be too easy, the precursor alone first goes on depositing at 225 °C in rev-vdW-DF2. Only bare C atoms and chains become graphite, so any other fragments can jam the face, and delay that by over 100 K.", "rev-vdW-DF2": 498.0, "r²SCAN+rVV10": 448.0, "optB88-vdW": 498.0}, {"member": "Co(EtCp)2", "note": "No temperature can be given in rev-vdW-DF2, r²SCAN+rVV10, optB88-vdW and RPBE. The precursor's carbon has no sink in the model's main runs, so any that stays shuts the face, and limits the growth by assumption. A lack of deposition by the precursor alone, or a window's upper end, is therefore no sign that it's stable. In the other limit, if its carbon can also become graphite with no barrier, which may be too easy, the precursor alone first goes on depositing at 200 °C in rev-vdW-DF2. Only bare C atoms and chains become graphite, so any other fragments can jam the face, and delay that by over 100 K. Near or below the simulated amounts of C*, DFT's layers rebuild the face or react, so their saturation is unsure, and a real face may go on reacting."}, {"member": "Co(Me-amd)2", "note": "No temperature can be given in rev-vdW-DF2, r²SCAN+rVV10, optB88-vdW and RPBE. The precursor's carbon has no sink in the model's main runs, so any that stays shuts the face, and limits the growth by assumption. A lack of deposition by the precursor alone, or a window's upper end, is therefore no sign that it's stable. In the other limit, if its carbon can also become graphite with no barrier, which may be too easy, the precursor alone first goes on depositing at 250 °C in rev-vdW-DF2. Only bare C atoms and chains become graphite, so any other fragments can jam the face, and delay that by over 100 K. Each functional takes free Co(Me-amd)2 at its own lowest spin, with 1 unpaired electron in rev-vdW-DF2, but 3 in r²SCAN+rVV10. On the face they all began from rev-vdW-DF2's spin, so one that favours another may bind it too weakly, by up to several tenths of an eV. Near or below the simulated amounts of C*, DFT's layers rebuild the face or react, so their saturation is unsure, and a real face may go on reacting."}, {"member": "Co(acac)2", "note": "No temperature can be given in rev-vdW-DF2, r²SCAN+rVV10, optB88-vdW and RPBE. With no Hubbard U, rev-vdW-DF2 forms CoO from its elements with a static energy of -1.58 eV, 32% less in size than r²SCAN+rVV10's -2.33, so it may miss an oxide. The precursor's carbon has no sink in the model's main runs, so any that stays shuts the face, and limits the growth by assumption. A lack of deposition by the precursor alone, or a window's upper end, is therefore no sign that it's stable. In the other limit, if its carbon can also become graphite with no barrier, which may be too easy, the precursor alone first goes on depositing at 150 °C in rev-vdW-DF2. Only bare C atoms and chains become graphite, so any other fragments can jam the face, and delay that by over 100 K. Each functional takes free Co(acac)2 at its own lowest spin, with 1 unpaired electron in rev-vdW-DF2, but 3 in r²SCAN+rVV10. On the face they all began from rev-vdW-DF2's spin, so one that favours another may bind it too weakly, by up to several tenths of an eV. Near or below the simulated amounts of C*, DFT's layers rebuild the face or react, so their saturation is unsure, and a real face may go on reacting."}, {"member": "Co(acac)3", "note": "No temperature can be given in rev-vdW-DF2, r²SCAN+rVV10, optB88-vdW and RPBE. With no Hubbard U, rev-vdW-DF2 forms CoO from its elements with a static energy of -1.58 eV, 32% less in size than r²SCAN+rVV10's -2.33, so it may miss an oxide. As the precursor lands, a ligand already lets go of much of its hold on the metal, so its binding includes that, and its first barriers aren't those of the whole molecule. Whether a search finds such a form is partly chance, and can make similar precursors' binding differ by over 2 eV. The precursor's carbon has no sink in the model's main runs, so any that stays shuts the face, and limits the growth by assumption. A lack of deposition by the precursor alone, or a window's upper end, is therefore no sign that it's stable. In the other limit, if its carbon can also become graphite with no barrier, which may be too easy, the precursor alone first goes on depositing at 175 °C in rev-vdW-DF2. Only bare C atoms and chains become graphite, so any other fragments can jam the face, and delay that by over 100 K. Near or below the simulated amounts of C*, DFT's layers rebuild the face or react, so their saturation is unsure, and a real face may go on reacting."}, {"member": "Co(iPr-amd)2", "note": "No temperature can be given in rev-vdW-DF2, r²SCAN+rVV10, optB88-vdW and RPBE. As the precursor lands, a ligand already lets go of much of its hold on the metal, so its binding includes that, and its first barriers aren't those of the whole molecule. Whether a search finds such a form is partly chance, and can make similar precursors' binding differ by over 2 eV. The precursor's carbon has no sink in the model's main runs, so any that stays shuts the face, and limits the growth by assumption. A lack of deposition by the precursor alone, or a window's upper end, is therefore no sign that it's stable. In the other limit, if its carbon can also become graphite with no barrier, which may be too easy, the precursor alone first goes on depositing at 375 °C in rev-vdW-DF2. Only bare C atoms and chains become graphite, so any other fragments can jam the face, and delay that by over 100 K. Each functional takes free Co(iPr-amd)2 at its own lowest spin, with 1 unpaired electron in rev-vdW-DF2, but 3 in r²SCAN+rVV10 and 3 in RPBE. On the face they all began from rev-vdW-DF2's spin, so one that favours another may bind it too weakly, by up to several tenths of an eV. Near or below the simulated amounts of C*, DFT's layers rebuild the face or react, so their saturation is unsure, and a real face may go on reacting."}, {"member": "Co(tmeda)Cl2", "note": "No temperature can be given in rev-vdW-DF2, r²SCAN+rVV10, optB88-vdW and RPBE. The precursor's carbon has no sink in the model's main runs, so any that stays shuts the face, and limits the growth by assumption. A lack of deposition by the precursor alone, or a window's upper end, is therefore no sign that it's stable. In the other limit, if its carbon can also become graphite with no barrier, which may be too easy, the precursor alone still stops up to 650 °C in rev-vdW-DF2. Other residues, or fragments that don't reach bare C, can still shut the face, so that is no sign of stability either."}, {"member": "Co2(CO)8", "note": "Perhaps lower in rev-vdW-DF2, r²SCAN+rVV10, optB88-vdW and RPBE. With no Hubbard U, rev-vdW-DF2 forms CoO from its elements with a static energy of -1.58 eV, 32% less in size than r²SCAN+rVV10's -2.33, so it may miss an oxide. The precursor's carbon has no sink in the model's main runs, so any that stays shuts the face, and limits the growth by assumption. A lack of deposition by the precursor alone, or a window's upper end, is therefore no sign that it's stable. In the other limit, if its carbon can also become graphite with no barrier, which may be too easy, the precursor alone first goes on depositing at 50 °C in rev-vdW-DF2. Only bare C atoms and chains become graphite, so any other fragments can jam the face, and delay that by over 100 K. Near or below the simulated amounts of C*, DFT's layers rebuild the face or react, so their saturation is unsure, and a real face may go on reacting.", "rev-vdW-DF2": 323.0, "r²SCAN+rVV10": 323.0, "optB88-vdW": 323.0, "RPBE": 323.0}, {"member": "CoCl2", "note": "None up to 923 K in r²SCAN+rVV10 and RPBE. For this halide the functionals may err downhill. rev-vdW-DF2's enthalpy of 1/2 [CoCl2]2(g) → Co(s) + Cl2(g) at 25 °C is 0.99 eV, 40% under ωB97M-V's 1.66 (which uses the metal's measured sublimation), and optB88-vdW's is near it. So their growth, above all by the precursor alone, may be false or begin too cold. In rev-vdW-DF2 CoCl2's dose is over 10,000 times its vapour pressure at 50 to 225 °C, so it would probably just condense there. The model doesn't let it, so any growth there may be false.", "rev-vdW-DF2": 573.0, "optB88-vdW": 623.0}, {"member": "CoCp(CO)2", "note": "No temperature can be given in rev-vdW-DF2, r²SCAN+rVV10, optB88-vdW and RPBE. With no Hubbard U, rev-vdW-DF2 forms CoO from its elements with a static energy of -1.58 eV, 32% less in size than r²SCAN+rVV10's -2.33, so it may miss an oxide. The precursor's carbon has no sink in the model's main runs, so any that stays shuts the face, and limits the growth by assumption. A lack of deposition by the precursor alone, or a window's upper end, is therefore no sign that it's stable. In the other limit, if its carbon can also become graphite with no barrier, which may be too easy, the precursor alone first goes on depositing at 225 °C in rev-vdW-DF2. Only bare C atoms and chains become graphite, so any other fragments can jam the face, and delay that by over 100 K. Near or below the simulated amounts of C*, DFT's layers rebuild the face or react, so their saturation is unsure, and a real face may go on reacting."}, {"member": "CoCp2", "note": "No temperature can be given in rev-vdW-DF2, r²SCAN+rVV10, optB88-vdW and RPBE. The precursor's carbon has no sink in the model's main runs, so any that stays shuts the face, and limits the growth by assumption. A lack of deposition by the precursor alone, or a window's upper end, is therefore no sign that it's stable. In the other limit, if its carbon can also become graphite with no barrier, which may be too easy, the precursor alone first goes on depositing at 200 °C in rev-vdW-DF2. Only bare C atoms and chains become graphite, so any other fragments can jam the face, and delay that by over 100 K. Near or below the simulated amounts of C*, DFT's layers rebuild the face or react, so their saturation is unsure, and a real face may go on reacting."}, {"member": "CoH(PF3)4", "note": "None up to 923 K in RPBE. Perhaps lower in optB88-vdW.", "rev-vdW-DF2": 348.0, "r²SCAN+rVV10": 573.0, "optB88-vdW": 323.0}]}, {"quantity": "the lowest temperature at which one dose of the precursor by itself leaves a C atom a nm² in broken ligands, in K", "methods_and_checks": ["Our own mean-field simulations of thermal ALD on one face of the film, every 25 °C from 50 to 650 °C, with rate constants from plane-wave DFT: rev-vdW-DF2's structures and vibrations, and each functional's single points. Doses are 10 Pa of the precursor for 2 s and 100 Pa of each co-reactant for 10 s. optB88-vdW is close kin to rev-vdW-DF2, and RPBE has no dispersion, which can give a molecule a false barrier to landing. The model has only the film's own surface and buries free carbon only where a quantity says so, so it can miss the decomposition that ends a real window. It assumes that by-products never return, so that an uphill cycle can run, that a dose of Si or B limits itself, and that just one layer of a compound film can react in a cycle, and mixes freely. It also assumes that H and a co-reactant's own species don't crowd the precursor's, though in DFT's layers they do. Many windows rest on that, so a note gives rev-vdW-DF2's value with shared crowding where it differs. Each cycle has its own list of steps, whose choice can change a carbon-bearing precursor's growth hundreds of times, and decide whether there is any. A full layer can jam, since a step's products need their whole size in it, which can give a false lack of growth. Growth can be very sensitive to those sizes: making one residue 7% smaller cut one cycle's a hundredfold, and giving fragments that differ only in H their own sizes, in place of one, moved some onsets by over 200 K, in several functionals alike. Growth counts as the film's where it's near its composition, the precursor doesn't go on depositing with its residues, and no one foreign solid stays favoured, with over one atom a nm² of its foreign elements on the face, through all the doses (in unlimited growth, the precursor's) of the last cycle, or of most of the last ones where they swing. One usually is after some dose, so a real film may be impure. Growth doesn't count as self-limited where a longer dose of the precursor, or of a co-reactant with Al or Zn, was found to raise the deposit steeply, to several layers. All four functionals put every checked deposition from a halide, a carbonyl or RuO4 too far uphill, by about half of its enthalpy's mean size, so a lack of growth, or etching, may be false even where they agree. This model missed our pass mark against published processes (70% of each outcome right, and temperatures within 50 K, better than guessing their median and 75% in order). So did an earlier version, whose cases guided its changes. It ran at its own doses, on flat faces, and is fitted to no case, but wasn't built blind to any. Growth counted, self-limited or not, at any temperature that the paper tried, unless one foreign solid stayed favoured. The figures are rev-vdW-DF2's. Its new cases are too few for a pass. Of 6 processes that grew the metal, it grew it in 3, but all of those are just old cases with one more dose. In 6 that grew an oxide or a nitride, it grew no metal, but nothing else either. For 7 precursors, its temperatures of decomposition were a mean 219 K from the published ones (42% of the absolute temperature; +162 K with its sign), or 120 K (23%; +40 K) if their carbon can become graphite, against 85 K for guessing their median. Many of the published ones are only upper bounds, and one is disputed. On the old cases, which are no test of the changes, it grew the metal in 19 of the 24 that did (RPBE in 4, and rev-vdW-DF2 in 2 if every adsorbate crowds every other), and wrongly in 3 of the 11 that didn't. It was off by 78 K (16%; +58 K) in 18 lowest reported temperatures of growth, against 47 K for guessing, and by 267 K (50%; +255 K) in 8 of decomposition, or 126 K (24%; +37 K) with graphite, against 86 K. Temperatures outside 50 to 650 °C count as those ends, and without graphite 9 of the 15 precursors didn't decompose below 650 °C. Most of the processes that grew the metal burn the ligands of Ru, Rh or Ir, and none confirms the model's growth from a chloride, or of a silicide or an aluminide. The model also missed our pass mark on published processes for Co, Cu, Ni, Pt, W and four nitrides, with no silicide or aluminide among them. They were listed beforehand, but the model was then changed after runs on closely related cycles, and a few weren't calculated. In rev-vdW-DF2 it grew the metal in 13 of 15 that did (7 if every adsorbate crowds every other, and 4 in RPBE), though two of those were only a Cu precursor's own decomposition. The count stayed at 13 until more of nitrogen's steps were added, which made it 14, but that came after these results had been seen, so the gain is no test. It grew the metal in just 2 of 12 more that had been set aside as poorer tests. It grew a conducting nitride in 2 of 10 that did, and only from 450 °C. Of 28 that gave an oxide, another nitride or nothing, it wrongly grew the conductor in 11 (4 with that crowding), and nothing in 14. With O₂ or O₃ as the only co-reactant, all 12 processes of Co, Cu, Ni and W really gave oxides, but it gave the metal in 7. It was off by a mean 122 K (23% of the absolute temperature; +89 K with its sign) in 11 lowest reported temperatures of growth, most of all on the nitrides, against 79 K for guessing their median. In 11 temperatures of decomposition, many only bounds and none on Cu or Ni, it was off by 264 K (51%; +264 K), or 135 K (26%; +84 K) with graphite, against 66 K. Those figures count as 650 °C the 2 that didn't grow below that, and the 7 that didn't decompose (1 with graphite)."], "members": [{"member": "Co(CH2CHCH2)(CO)3", "note": "Perhaps lower in rev-vdW-DF2, r²SCAN+rVV10, optB88-vdW and RPBE. With no Hubbard U, rev-vdW-DF2 forms CoO from its elements with a static energy of -1.58 eV, 32% less in size than r²SCAN+rVV10's -2.33, so it may miss an oxide. The precursor's carbon has no sink in the model's main runs, so any that stays shuts the face, and limits the growth by assumption. A lack of deposition by the precursor alone, or a window's upper end, is therefore no sign that it's stable. In the other limit, if its carbon can also become graphite with no barrier, which may be too easy, the precursor alone first goes on depositing at 100 °C in rev-vdW-DF2. Only bare C atoms and chains become graphite, so any other fragments can jam the face, and delay that by over 100 K. Near or below the simulated amounts of C*, DFT's layers rebuild the face or react, so their saturation is unsure, and a real face may go on reacting.", "rev-vdW-DF2": 323.0, "r²SCAN+rVV10": 323.0, "optB88-vdW": 323.0, "RPBE": 323.0}, {"member": "Co(CO)3(NO)", "note": "None up to 923 K in rev-vdW-DF2, r²SCAN+rVV10, optB88-vdW and RPBE. In optB88-vdW it may lie at a temperature above 673 K whose equations couldn't be integrated. With no Hubbard U, rev-vdW-DF2 forms CoO from its elements with a static energy of -1.58 eV, 32% less in size than r²SCAN+rVV10's -2.33, so it may miss an oxide. At 275 to 350 °C in RPBE the deposit rises in step with the precursor's dose, though the precursor alone deposits almost nothing. That run has only the shared steps, and may crowd the precursor's own O, N or Si differently, so either result may be false. The precursor's carbon has no sink in the model's main runs, so any that stays shuts the face, and limits the growth by assumption. A lack of deposition by the precursor alone, or a window's upper end, is therefore no sign that it's stable. In the other limit, if its carbon can also become graphite with no barrier, which may be too easy, the precursor alone first goes on depositing at 225 °C in rev-vdW-DF2. Only bare C atoms and chains become graphite, so any other fragments can jam the face, and delay that by over 100 K."}, {"member": "Co(EtCp)2", "note": "None up to 923 K in RPBE. Perhaps lower in rev-vdW-DF2, r²SCAN+rVV10 and optB88-vdW. The precursor's carbon has no sink in the model's main runs, so any that stays shuts the face, and limits the growth by assumption. A lack of deposition by the precursor alone, or a window's upper end, is therefore no sign that it's stable. In the other limit, if its carbon can also become graphite with no barrier, which may be too easy, the precursor alone first goes on depositing at 200 °C in rev-vdW-DF2. Only bare C atoms and chains become graphite, so any other fragments can jam the face, and delay that by over 100 K. Near or below the simulated amounts of C*, DFT's layers rebuild the face or react, so their saturation is unsure, and a real face may go on reacting.", "rev-vdW-DF2": 323.0, "r²SCAN+rVV10": 323.0, "optB88-vdW": 323.0}, {"member": "Co(Me-amd)2", "note": "None up to 923 K in RPBE. Perhaps lower in rev-vdW-DF2, r²SCAN+rVV10 and optB88-vdW. The precursor's carbon has no sink in the model's main runs, so any that stays shuts the face, and limits the growth by assumption. A lack of deposition by the precursor alone, or a window's upper end, is therefore no sign that it's stable. In the other limit, if its carbon can also become graphite with no barrier, which may be too easy, the precursor alone first goes on depositing at 250 °C in rev-vdW-DF2. Only bare C atoms and chains become graphite, so any other fragments can jam the face, and delay that by over 100 K. Each functional takes free Co(Me-amd)2 at its own lowest spin, with 1 unpaired electron in rev-vdW-DF2, but 3 in r²SCAN+rVV10. On the face they all began from rev-vdW-DF2's spin, so one that favours another may bind it too weakly, by up to several tenths of an eV. Near or below the simulated amounts of C*, DFT's layers rebuild the face or react, so their saturation is unsure, and a real face may go on reacting.", "rev-vdW-DF2": 323.0, "r²SCAN+rVV10": 323.0, "optB88-vdW": 323.0}, {"member": "Co(acac)2", "note": "None up to 923 K in RPBE. Perhaps lower in rev-vdW-DF2, r²SCAN+rVV10 and optB88-vdW. With no Hubbard U, rev-vdW-DF2 forms CoO from its elements with a static energy of -1.58 eV, 32% less in size than r²SCAN+rVV10's -2.33, so it may miss an oxide. The precursor's carbon has no sink in the model's main runs, so any that stays shuts the face, and limits the growth by assumption. A lack of deposition by the precursor alone, or a window's upper end, is therefore no sign that it's stable. In the other limit, if its carbon can also become graphite with no barrier, which may be too easy, the precursor alone first goes on depositing at 150 °C in rev-vdW-DF2. Only bare C atoms and chains become graphite, so any other fragments can jam the face, and delay that by over 100 K. Each functional takes free Co(acac)2 at its own lowest spin, with 1 unpaired electron in rev-vdW-DF2, but 3 in r²SCAN+rVV10. On the face they all began from rev-vdW-DF2's spin, so one that favours another may bind it too weakly, by up to several tenths of an eV. Near or below the simulated amounts of C*, DFT's layers rebuild the face or react, so their saturation is unsure, and a real face may go on reacting.", "rev-vdW-DF2": 323.0, "r²SCAN+rVV10": 323.0, "optB88-vdW": 323.0}, {"member": "Co(acac)3", "note": "None up to 923 K in RPBE. Perhaps lower in rev-vdW-DF2, r²SCAN+rVV10 and optB88-vdW. With no Hubbard U, rev-vdW-DF2 forms CoO from its elements with a static energy of -1.58 eV, 32% less in size than r²SCAN+rVV10's -2.33, so it may miss an oxide. As the precursor lands, a ligand already lets go of much of its hold on the metal, so its binding includes that, and its first barriers aren't those of the whole molecule. Whether a search finds such a form is partly chance, and can make similar precursors' binding differ by over 2 eV. The precursor's carbon has no sink in the model's main runs, so any that stays shuts the face, and limits the growth by assumption. A lack of deposition by the precursor alone, or a window's upper end, is therefore no sign that it's stable. In the other limit, if its carbon can also become graphite with no barrier, which may be too easy, the precursor alone first goes on depositing at 175 °C in rev-vdW-DF2. Only bare C atoms and chains become graphite, so any other fragments can jam the face, and delay that by over 100 K. Near or below the simulated amounts of C*, DFT's layers rebuild the face or react, so their saturation is unsure, and a real face may go on reacting.", "rev-vdW-DF2": 323.0, "r²SCAN+rVV10": 323.0, "optB88-vdW": 323.0}, {"member": "Co(iPr-amd)2", "note": "None up to 923 K in RPBE. Perhaps lower in rev-vdW-DF2, r²SCAN+rVV10 and optB88-vdW. As the precursor lands, a ligand already lets go of much of its hold on the metal, so its binding includes that, and its first barriers aren't those of the whole molecule. Whether a search finds such a form is partly chance, and can make similar precursors' binding differ by over 2 eV. The precursor's carbon has no sink in the model's main runs, so any that stays shuts the face, and limits the growth by assumption. A lack of deposition by the precursor alone, or a window's upper end, is therefore no sign that it's stable. In the other limit, if its carbon can also become graphite with no barrier, which may be too easy, the precursor alone first goes on depositing at 375 °C in rev-vdW-DF2. Only bare C atoms and chains become graphite, so any other fragments can jam the face, and delay that by over 100 K. Each functional takes free Co(iPr-amd)2 at its own lowest spin, with 1 unpaired electron in rev-vdW-DF2, but 3 in r²SCAN+rVV10 and 3 in RPBE. On the face they all began from rev-vdW-DF2's spin, so one that favours another may bind it too weakly, by up to several tenths of an eV. Near or below the simulated amounts of C*, DFT's layers rebuild the face or react, so their saturation is unsure, and a real face may go on reacting.", "rev-vdW-DF2": 323.0, "r²SCAN+rVV10": 323.0, "optB88-vdW": 323.0}, {"member": "Co(tmeda)Cl2", "note": "None up to 923 K in RPBE. The precursor's carbon has no sink in the model's main runs, so any that stays shuts the face, and limits the growth by assumption. A lack of deposition by the precursor alone, or a window's upper end, is therefore no sign that it's stable. In the other limit, if its carbon can also become graphite with no barrier, which may be too easy, the precursor alone still stops up to 650 °C in rev-vdW-DF2. Other residues, or fragments that don't reach bare C, can still shut the face, so that is no sign of stability either.", "r²SCAN+rVV10": 498.0}, {"member": "Co2(CO)8", "note": "None up to 923 K in rev-vdW-DF2, r²SCAN+rVV10, optB88-vdW and RPBE. With no Hubbard U, rev-vdW-DF2 forms CoO from its elements with a static energy of -1.58 eV, 32% less in size than r²SCAN+rVV10's -2.33, so it may miss an oxide. The precursor's carbon has no sink in the model's main runs, so any that stays shuts the face, and limits the growth by assumption. A lack of deposition by the precursor alone, or a window's upper end, is therefore no sign that it's stable. In the other limit, if its carbon can also become graphite with no barrier, which may be too easy, the precursor alone first goes on depositing at 50 °C in rev-vdW-DF2. Only bare C atoms and chains become graphite, so any other fragments can jam the face, and delay that by over 100 K. Near or below the simulated amounts of C*, DFT's layers rebuild the face or react, so their saturation is unsure, and a real face may go on reacting."}, {"member": "CoCp(CO)2", "note": "Perhaps lower in rev-vdW-DF2, r²SCAN+rVV10 and optB88-vdW. With no Hubbard U, rev-vdW-DF2 forms CoO from its elements with a static energy of -1.58 eV, 32% less in size than r²SCAN+rVV10's -2.33, so it may miss an oxide. The precursor's carbon has no sink in the model's main runs, so any that stays shuts the face, and limits the growth by assumption. A lack of deposition by the precursor alone, or a window's upper end, is therefore no sign that it's stable. In the other limit, if its carbon can also become graphite with no barrier, which may be too easy, the precursor alone first goes on depositing at 225 °C in rev-vdW-DF2. Only bare C atoms and chains become graphite, so any other fragments can jam the face, and delay that by over 100 K. Near or below the simulated amounts of C*, DFT's layers rebuild the face or react, so their saturation is unsure, and a real face may go on reacting.", "rev-vdW-DF2": 323.0, "r²SCAN+rVV10": 323.0, "optB88-vdW": 323.0, "RPBE": 423.0}, {"member": "CoCp2", "note": "None up to 923 K in RPBE. Perhaps lower in rev-vdW-DF2, r²SCAN+rVV10 and optB88-vdW. The precursor's carbon has no sink in the model's main runs, so any that stays shuts the face, and limits the growth by assumption. A lack of deposition by the precursor alone, or a window's upper end, is therefore no sign that it's stable. In the other limit, if its carbon can also become graphite with no barrier, which may be too easy, the precursor alone first goes on depositing at 200 °C in rev-vdW-DF2. Only bare C atoms and chains become graphite, so any other fragments can jam the face, and delay that by over 100 K. Near or below the simulated amounts of C*, DFT's layers rebuild the face or react, so their saturation is unsure, and a real face may go on reacting.", "rev-vdW-DF2": 323.0, "r²SCAN+rVV10": 323.0, "optB88-vdW": 323.0}]}, {"quantity": "the lowest temperature at which the precursor by itself goes on depositing if its carbon can also become graphite with no barrier, in K", "methods_and_checks": ["Our own mean-field simulations of thermal ALD on one face of the film, every 25 °C from 50 to 650 °C, with rate constants from plane-wave DFT: rev-vdW-DF2's structures and vibrations, and each functional's single points. Doses are 10 Pa of the precursor for 2 s and 100 Pa of each co-reactant for 10 s. optB88-vdW is close kin to rev-vdW-DF2, and RPBE has no dispersion, which can give a molecule a false barrier to landing. The model has only the film's own surface and buries free carbon only where a quantity says so, so it can miss the decomposition that ends a real window. It assumes that by-products never return, so that an uphill cycle can run, that a dose of Si or B limits itself, and that just one layer of a compound film can react in a cycle, and mixes freely. It also assumes that H and a co-reactant's own species don't crowd the precursor's, though in DFT's layers they do. Many windows rest on that, so a note gives rev-vdW-DF2's value with shared crowding where it differs. Each cycle has its own list of steps, whose choice can change a carbon-bearing precursor's growth hundreds of times, and decide whether there is any. A full layer can jam, since a step's products need their whole size in it, which can give a false lack of growth. Growth can be very sensitive to those sizes: making one residue 7% smaller cut one cycle's a hundredfold, and giving fragments that differ only in H their own sizes, in place of one, moved some onsets by over 200 K, in several functionals alike. Growth counts as the film's where it's near its composition, the precursor doesn't go on depositing with its residues, and no one foreign solid stays favoured, with over one atom a nm² of its foreign elements on the face, through all the doses (in unlimited growth, the precursor's) of the last cycle, or of most of the last ones where they swing. One usually is after some dose, so a real film may be impure. Growth doesn't count as self-limited where a longer dose of the precursor, or of a co-reactant with Al or Zn, was found to raise the deposit steeply, to several layers. All four functionals put every checked deposition from a halide, a carbonyl or RuO4 too far uphill, by about half of its enthalpy's mean size, so a lack of growth, or etching, may be false even where they agree. This model missed our pass mark against published processes (70% of each outcome right, and temperatures within 50 K, better than guessing their median and 75% in order). So did an earlier version, whose cases guided its changes. It ran at its own doses, on flat faces, and is fitted to no case, but wasn't built blind to any. Growth counted, self-limited or not, at any temperature that the paper tried, unless one foreign solid stayed favoured. The figures are rev-vdW-DF2's. Its new cases are too few for a pass. Of 6 processes that grew the metal, it grew it in 3, but all of those are just old cases with one more dose. In 6 that grew an oxide or a nitride, it grew no metal, but nothing else either. For 7 precursors, its temperatures of decomposition were a mean 219 K from the published ones (42% of the absolute temperature; +162 K with its sign), or 120 K (23%; +40 K) if their carbon can become graphite, against 85 K for guessing their median. Many of the published ones are only upper bounds, and one is disputed. On the old cases, which are no test of the changes, it grew the metal in 19 of the 24 that did (RPBE in 4, and rev-vdW-DF2 in 2 if every adsorbate crowds every other), and wrongly in 3 of the 11 that didn't. It was off by 78 K (16%; +58 K) in 18 lowest reported temperatures of growth, against 47 K for guessing, and by 267 K (50%; +255 K) in 8 of decomposition, or 126 K (24%; +37 K) with graphite, against 86 K. Temperatures outside 50 to 650 °C count as those ends, and without graphite 9 of the 15 precursors didn't decompose below 650 °C. Most of the processes that grew the metal burn the ligands of Ru, Rh or Ir, and none confirms the model's growth from a chloride, or of a silicide or an aluminide. The model also missed our pass mark on published processes for Co, Cu, Ni, Pt, W and four nitrides, with no silicide or aluminide among them. They were listed beforehand, but the model was then changed after runs on closely related cycles, and a few weren't calculated. In rev-vdW-DF2 it grew the metal in 13 of 15 that did (7 if every adsorbate crowds every other, and 4 in RPBE), though two of those were only a Cu precursor's own decomposition. The count stayed at 13 until more of nitrogen's steps were added, which made it 14, but that came after these results had been seen, so the gain is no test. It grew the metal in just 2 of 12 more that had been set aside as poorer tests. It grew a conducting nitride in 2 of 10 that did, and only from 450 °C. Of 28 that gave an oxide, another nitride or nothing, it wrongly grew the conductor in 11 (4 with that crowding), and nothing in 14. With O₂ or O₃ as the only co-reactant, all 12 processes of Co, Cu, Ni and W really gave oxides, but it gave the metal in 7. It was off by a mean 122 K (23% of the absolute temperature; +89 K with its sign) in 11 lowest reported temperatures of growth, most of all on the nitrides, against 79 K for guessing their median. In 11 temperatures of decomposition, many only bounds and none on Cu or Ni, it was off by 264 K (51%; +264 K), or 135 K (26%; +84 K) with graphite, against 66 K. Those figures count as 650 °C the 2 that didn't grow below that, and the 7 that didn't decompose (1 with graphite)."], "members": [{"member": "Co(CH2CHCH2)(CO)3", "note": "With shared crowding, 423 K. With no Hubbard U, rev-vdW-DF2 forms CoO from its elements with a static energy of -1.58 eV, 32% less in size than r²SCAN+rVV10's -2.33, so it may miss an oxide. The precursor's carbon has no sink in the model's main runs, so any that stays shuts the face, and limits the growth by assumption. A lack of deposition by the precursor alone, or a window's upper end, is therefore no sign that it's stable. In the other limit, if its carbon can also become graphite with no barrier, which may be too easy, the precursor alone first goes on depositing at 100 °C in rev-vdW-DF2. Only bare C atoms and chains become graphite, so any other fragments can jam the face, and delay that by over 100 K. Near or below the simulated amounts of C*, DFT's layers rebuild the face or react, so their saturation is unsure, and a real face may go on reacting.", "rev-vdW-DF2": 373.0, "r²SCAN+rVV10": 423.0, "optB88-vdW": 398.0, "RPBE": 423.0}, {"member": "Co(CO)3(NO)", "note": "No temperature can be given in RPBE. With no Hubbard U, rev-vdW-DF2 forms CoO from its elements with a static energy of -1.58 eV, 32% less in size than r²SCAN+rVV10's -2.33, so it may miss an oxide. At 275 to 350 °C in RPBE the deposit rises in step with the precursor's dose, though the precursor alone deposits almost nothing. That run has only the shared steps, and may crowd the precursor's own O, N or Si differently, so either result may be false. The precursor's carbon has no sink in the model's main runs, so any that stays shuts the face, and limits the growth by assumption. A lack of deposition by the precursor alone, or a window's upper end, is therefore no sign that it's stable. In the other limit, if its carbon can also become graphite with no barrier, which may be too easy, the precursor alone first goes on depositing at 225 °C in rev-vdW-DF2. Only bare C atoms and chains become graphite, so any other fragments can jam the face, and delay that by over 100 K.", "rev-vdW-DF2": 498.0, "r²SCAN+rVV10": 448.0, "optB88-vdW": 498.0}, {"member": "Co(EtCp)2", "note": "No temperature can be given in RPBE. With shared crowding, 498 K. The precursor's carbon has no sink in the model's main runs, so any that stays shuts the face, and limits the growth by assumption. A lack of deposition by the precursor alone, or a window's upper end, is therefore no sign that it's stable. In the other limit, if its carbon can also become graphite with no barrier, which may be too easy, the precursor alone first goes on depositing at 200 °C in rev-vdW-DF2. Only bare C atoms and chains become graphite, so any other fragments can jam the face, and delay that by over 100 K. Near or below the simulated amounts of C*, DFT's layers rebuild the face or react, so their saturation is unsure, and a real face may go on reacting."}, {"member": "Co(Me-amd)2", "note": "No temperature can be given in RPBE. The precursor's carbon has no sink in the model's main runs, so any that stays shuts the face, and limits the growth by assumption. A lack of deposition by the precursor alone, or a window's upper end, is therefore no sign that it's stable. In the other limit, if its carbon can also become graphite with no barrier, which may be too easy, the precursor alone first goes on depositing at 250 °C in rev-vdW-DF2. Only bare C atoms and chains become graphite, so any other fragments can jam the face, and delay that by over 100 K. Each functional takes free Co(Me-amd)2 at its own lowest spin, with 1 unpaired electron in rev-vdW-DF2, but 3 in r²SCAN+rVV10. On the face they all began from rev-vdW-DF2's spin, so one that favours another may bind it too weakly, by up to several tenths of an eV. Near or below the simulated amounts of C*, DFT's layers rebuild the face or react, so their saturation is unsure, and a real face may go on reacting.", "rev-vdW-DF2": 523.0, "r²SCAN+rVV10": 573.0, "optB88-vdW": 548.0}, {"member": "Co(acac)2", "note": "No temperature can be given in RPBE. With no Hubbard U, rev-vdW-DF2 forms CoO from its elements with a static energy of -1.58 eV, 32% less in size than r²SCAN+rVV10's -2.33, so it may miss an oxide. The precursor's carbon has no sink in the model's main runs, so any that stays shuts the face, and limits the growth by assumption. A lack of deposition by the precursor alone, or a window's upper end, is therefore no sign that it's stable. In the other limit, if its carbon can also become graphite with no barrier, which may be too easy, the precursor alone first goes on depositing at 150 °C in rev-vdW-DF2. Only bare C atoms and chains become graphite, so any other fragments can jam the face, and delay that by over 100 K. Each functional takes free Co(acac)2 at its own lowest spin, with 1 unpaired electron in rev-vdW-DF2, but 3 in r²SCAN+rVV10. On the face they all began from rev-vdW-DF2's spin, so one that favours another may bind it too weakly, by up to several tenths of an eV. Near or below the simulated amounts of C*, DFT's layers rebuild the face or react, so their saturation is unsure, and a real face may go on reacting.", "rev-vdW-DF2": 423.0, "optB88-vdW": 423.0}, {"member": "Co(acac)3", "note": "No temperature can be given in RPBE. With no Hubbard U, rev-vdW-DF2 forms CoO from its elements with a static energy of -1.58 eV, 32% less in size than r²SCAN+rVV10's -2.33, so it may miss an oxide. As the precursor lands, a ligand already lets go of much of its hold on the metal, so its binding includes that, and its first barriers aren't those of the whole molecule. Whether a search finds such a form is partly chance, and can make similar precursors' binding differ by over 2 eV. The precursor's carbon has no sink in the model's main runs, so any that stays shuts the face, and limits the growth by assumption. A lack of deposition by the precursor alone, or a window's upper end, is therefore no sign that it's stable. In the other limit, if its carbon can also become graphite with no barrier, which may be too easy, the precursor alone first goes on depositing at 175 °C in rev-vdW-DF2. Only bare C atoms and chains become graphite, so any other fragments can jam the face, and delay that by over 100 K. Near or below the simulated amounts of C*, DFT's layers rebuild the face or react, so their saturation is unsure, and a real face may go on reacting.", "rev-vdW-DF2": 448.0, "optB88-vdW": 423.0}, {"member": "Co(iPr-amd)2", "note": "No temperature can be given in RPBE. As the precursor lands, a ligand already lets go of much of its hold on the metal, so its binding includes that, and its first barriers aren't those of the whole molecule. Whether a search finds such a form is partly chance, and can make similar precursors' binding differ by over 2 eV. The precursor's carbon has no sink in the model's main runs, so any that stays shuts the face, and limits the growth by assumption. A lack of deposition by the precursor alone, or a window's upper end, is therefore no sign that it's stable. In the other limit, if its carbon can also become graphite with no barrier, which may be too easy, the precursor alone first goes on depositing at 375 °C in rev-vdW-DF2. Only bare C atoms and chains become graphite, so any other fragments can jam the face, and delay that by over 100 K. Each functional takes free Co(iPr-amd)2 at its own lowest spin, with 1 unpaired electron in rev-vdW-DF2, but 3 in r²SCAN+rVV10 and 3 in RPBE. On the face they all began from rev-vdW-DF2's spin, so one that favours another may bind it too weakly, by up to several tenths of an eV. Near or below the simulated amounts of C*, DFT's layers rebuild the face or react, so their saturation is unsure, and a real face may go on reacting.", "rev-vdW-DF2": 648.0, "optB88-vdW": 648.0}, {"member": "Co(tmeda)Cl2", "note": "No temperature can be given in rev-vdW-DF2, r²SCAN+rVV10, optB88-vdW and RPBE. The precursor's carbon has no sink in the model's main runs, so any that stays shuts the face, and limits the growth by assumption. A lack of deposition by the precursor alone, or a window's upper end, is therefore no sign that it's stable. In the other limit, if its carbon can also become graphite with no barrier, which may be too easy, the precursor alone still stops up to 650 °C in rev-vdW-DF2. Other residues, or fragments that don't reach bare C, can still shut the face, so that is no sign of stability either."}, {"member": "Co2(CO)8", "note": "Perhaps lower in rev-vdW-DF2, r²SCAN+rVV10, optB88-vdW and RPBE. With no Hubbard U, rev-vdW-DF2 forms CoO from its elements with a static energy of -1.58 eV, 32% less in size than r²SCAN+rVV10's -2.33, so it may miss an oxide. The precursor's carbon has no sink in the model's main runs, so any that stays shuts the face, and limits the growth by assumption. A lack of deposition by the precursor alone, or a window's upper end, is therefore no sign that it's stable. In the other limit, if its carbon can also become graphite with no barrier, which may be too easy, the precursor alone first goes on depositing at 50 °C in rev-vdW-DF2. Only bare C atoms and chains become graphite, so any other fragments can jam the face, and delay that by over 100 K. Near or below the simulated amounts of C*, DFT's layers rebuild the face or react, so their saturation is unsure, and a real face may go on reacting.", "rev-vdW-DF2": 323.0, "r²SCAN+rVV10": 323.0, "optB88-vdW": 323.0, "RPBE": 323.0}, {"member": "CoCp(CO)2", "note": "With shared crowding, 523 K. With no Hubbard U, rev-vdW-DF2 forms CoO from its elements with a static energy of -1.58 eV, 32% less in size than r²SCAN+rVV10's -2.33, so it may miss an oxide. The precursor's carbon has no sink in the model's main runs, so any that stays shuts the face, and limits the growth by assumption. A lack of deposition by the precursor alone, or a window's upper end, is therefore no sign that it's stable. In the other limit, if its carbon can also become graphite with no barrier, which may be too easy, the precursor alone first goes on depositing at 225 °C in rev-vdW-DF2. Only bare C atoms and chains become graphite, so any other fragments can jam the face, and delay that by over 100 K. Near or below the simulated amounts of C*, DFT's layers rebuild the face or react, so their saturation is unsure, and a real face may go on reacting.", "rev-vdW-DF2": 498.0, "r²SCAN+rVV10": 548.0, "optB88-vdW": 548.0, "RPBE": 548.0}, {"member": "CoCp2", "note": "No temperature can be given in RPBE. With shared crowding, 498 K. The precursor's carbon has no sink in the model's main runs, so any that stays shuts the face, and limits the growth by assumption. A lack of deposition by the precursor alone, or a window's upper end, is therefore no sign that it's stable. In the other limit, if its carbon can also become graphite with no barrier, which may be too easy, the precursor alone first goes on depositing at 200 °C in rev-vdW-DF2. Only bare C atoms and chains become graphite, so any other fragments can jam the face, and delay that by over 100 K. Near or below the simulated amounts of C*, DFT's layers rebuild the face or react, so their saturation is unsure, and a real face may go on reacting.", "r²SCAN+rVV10": 523.0, "optB88-vdW": 523.0}]}, {"quantity": "the width of the film's window of self-limited growth up to 400 °C, in K (25 for each temperature in it)", "methods_and_checks": ["Our own mean-field simulations of thermal ALD on one face of the film, every 25 °C from 50 to 650 °C, with rate constants from plane-wave DFT: rev-vdW-DF2's structures and vibrations, and each functional's single points. Doses are 10 Pa of the precursor for 2 s and 100 Pa of each co-reactant for 10 s. optB88-vdW is close kin to rev-vdW-DF2, and RPBE has no dispersion, which can give a molecule a false barrier to landing. The model has only the film's own surface and buries free carbon only where a quantity says so, so it can miss the decomposition that ends a real window. It assumes that by-products never return, so that an uphill cycle can run, that a dose of Si or B limits itself, and that just one layer of a compound film can react in a cycle, and mixes freely. It also assumes that H and a co-reactant's own species don't crowd the precursor's, though in DFT's layers they do. Many windows rest on that, so a note gives rev-vdW-DF2's value with shared crowding where it differs. Each cycle has its own list of steps, whose choice can change a carbon-bearing precursor's growth hundreds of times, and decide whether there is any. A full layer can jam, since a step's products need their whole size in it, which can give a false lack of growth. Growth can be very sensitive to those sizes: making one residue 7% smaller cut one cycle's a hundredfold, and giving fragments that differ only in H their own sizes, in place of one, moved some onsets by over 200 K, in several functionals alike. Growth counts as the film's where it's near its composition, the precursor doesn't go on depositing with its residues, and no one foreign solid stays favoured, with over one atom a nm² of its foreign elements on the face, through all the doses (in unlimited growth, the precursor's) of the last cycle, or of most of the last ones where they swing. One usually is after some dose, so a real film may be impure. Growth doesn't count as self-limited where a longer dose of the precursor, or of a co-reactant with Al or Zn, was found to raise the deposit steeply, to several layers. All four functionals put every checked deposition from a halide, a carbonyl or RuO4 too far uphill, by about half of its enthalpy's mean size, so a lack of growth, or etching, may be false even where they agree. This model missed our pass mark against published processes (70% of each outcome right, and temperatures within 50 K, better than guessing their median and 75% in order). So did an earlier version, whose cases guided its changes. It ran at its own doses, on flat faces, and is fitted to no case, but wasn't built blind to any. Growth counted, self-limited or not, at any temperature that the paper tried, unless one foreign solid stayed favoured. The figures are rev-vdW-DF2's. Its new cases are too few for a pass. Of 6 processes that grew the metal, it grew it in 3, but all of those are just old cases with one more dose. In 6 that grew an oxide or a nitride, it grew no metal, but nothing else either. For 7 precursors, its temperatures of decomposition were a mean 219 K from the published ones (42% of the absolute temperature; +162 K with its sign), or 120 K (23%; +40 K) if their carbon can become graphite, against 85 K for guessing their median. Many of the published ones are only upper bounds, and one is disputed. On the old cases, which are no test of the changes, it grew the metal in 19 of the 24 that did (RPBE in 4, and rev-vdW-DF2 in 2 if every adsorbate crowds every other), and wrongly in 3 of the 11 that didn't. It was off by 78 K (16%; +58 K) in 18 lowest reported temperatures of growth, against 47 K for guessing, and by 267 K (50%; +255 K) in 8 of decomposition, or 126 K (24%; +37 K) with graphite, against 86 K. Temperatures outside 50 to 650 °C count as those ends, and without graphite 9 of the 15 precursors didn't decompose below 650 °C. Most of the processes that grew the metal burn the ligands of Ru, Rh or Ir, and none confirms the model's growth from a chloride, or of a silicide or an aluminide. The model also missed our pass mark on published processes for Co, Cu, Ni, Pt, W and four nitrides, with no silicide or aluminide among them. They were listed beforehand, but the model was then changed after runs on closely related cycles, and a few weren't calculated. In rev-vdW-DF2 it grew the metal in 13 of 15 that did (7 if every adsorbate crowds every other, and 4 in RPBE), though two of those were only a Cu precursor's own decomposition. The count stayed at 13 until more of nitrogen's steps were added, which made it 14, but that came after these results had been seen, so the gain is no test. It grew the metal in just 2 of 12 more that had been set aside as poorer tests. It grew a conducting nitride in 2 of 10 that did, and only from 450 °C. Of 28 that gave an oxide, another nitride or nothing, it wrongly grew the conductor in 11 (4 with that crowding), and nothing in 14. With O₂ or O₃ as the only co-reactant, all 12 processes of Co, Cu, Ni and W really gave oxides, but it gave the metal in 7. It was off by a mean 122 K (23% of the absolute temperature; +89 K with its sign) in 11 lowest reported temperatures of growth, most of all on the nitrides, against 79 K for guessing their median. In 11 temperatures of decomposition, many only bounds and none on Cu or Ni, it was off by 264 K (51%; +264 K), or 135 K (26%; +84 K) with graphite, against 66 K. Those figures count as 650 °C the 2 that didn't grow below that, and the 7 that didn't decompose (1 with graphite)."], "members": [{"member": "Co(CH2CHCH2)(CO)3", "note": "With no Hubbard U, rev-vdW-DF2 forms CoO from its elements with a static energy of -1.58 eV, 32% less in size than r²SCAN+rVV10's -2.33, so it may miss an oxide. The precursor's carbon has no sink in the model's main runs, so any that stays shuts the face, and limits the growth by assumption. A lack of deposition by the precursor alone, or a window's upper end, is therefore no sign that it's stable. In the other limit, if its carbon can also become graphite with no barrier, which may be too easy, the precursor alone first goes on depositing at 100 °C in rev-vdW-DF2. Only bare C atoms and chains become graphite, so any other fragments can jam the face, and delay that by over 100 K. Near or below the simulated amounts of C*, DFT's layers rebuild the face or react, so their saturation is unsure, and a real face may go on reacting.", "rev-vdW-DF2": 0.0, "r²SCAN+rVV10": 0.0, "optB88-vdW": 0.0, "RPBE": 0.0}, {"member": "Co(CO)3(NO)", "note": "With no Hubbard U, rev-vdW-DF2 forms CoO from its elements with a static energy of -1.58 eV, 32% less in size than r²SCAN+rVV10's -2.33, so it may miss an oxide. At 275 to 350 °C in RPBE the deposit rises in step with the precursor's dose, though the precursor alone deposits almost nothing. That run has only the shared steps, and may crowd the precursor's own O, N or Si differently, so either result may be false. The precursor's carbon has no sink in the model's main runs, so any that stays shuts the face, and limits the growth by assumption. A lack of deposition by the precursor alone, or a window's upper end, is therefore no sign that it's stable. In the other limit, if its carbon can also become graphite with no barrier, which may be too easy, the precursor alone first goes on depositing at 225 °C in rev-vdW-DF2. Only bare C atoms and chains become graphite, so any other fragments can jam the face, and delay that by over 100 K.", "rev-vdW-DF2": 0.0, "r²SCAN+rVV10": 0.0, "optB88-vdW": 0.0, "RPBE": 25.0}, {"member": "Co(EtCp)2", "note": "With no Hubbard U, rev-vdW-DF2 forms CoO from its elements with a static energy of -1.58 eV, 32% less in size than r²SCAN+rVV10's -2.33, so it may miss an oxide. The precursor's carbon has no sink in the model's main runs, so any that stays shuts the face, and limits the growth by assumption. A lack of deposition by the precursor alone, or a window's upper end, is therefore no sign that it's stable. In the other limit, if its carbon can also become graphite with no barrier, which may be too easy, the precursor alone first goes on depositing at 200 °C in rev-vdW-DF2. Only bare C atoms and chains become graphite, so any other fragments can jam the face, and delay that by over 100 K. Near or below the simulated amounts of C*, DFT's layers rebuild the face or react, so their saturation is unsure, and a real face may go on reacting.", "rev-vdW-DF2": 0.0, "r²SCAN+rVV10": 0.0, "optB88-vdW": 0.0, "RPBE": 0.0}, {"member": "Co(Me-amd)2", "note": "With no Hubbard U, rev-vdW-DF2 forms CoO from its elements with a static energy of -1.58 eV, 32% less in size than r²SCAN+rVV10's -2.33, so it may miss an oxide. The precursor's carbon has no sink in the model's main runs, so any that stays shuts the face, and limits the growth by assumption. A lack of deposition by the precursor alone, or a window's upper end, is therefore no sign that it's stable. In the other limit, if its carbon can also become graphite with no barrier, which may be too easy, the precursor alone first goes on depositing at 250 °C in rev-vdW-DF2. Only bare C atoms and chains become graphite, so any other fragments can jam the face, and delay that by over 100 K. Each functional takes free Co(Me-amd)2 at its own lowest spin, with 1 unpaired electron in rev-vdW-DF2, but 3 in r²SCAN+rVV10. On the face they all began from rev-vdW-DF2's spin, so one that favours another may bind it too weakly, by up to several tenths of an eV. Near or below the simulated amounts of C*, DFT's layers rebuild the face or react, so their saturation is unsure, and a real face may go on reacting.", "rev-vdW-DF2": 0.0, "r²SCAN+rVV10": 0.0, "optB88-vdW": 0.0, "RPBE": 0.0}, {"member": "Co(acac)2", "note": "With no Hubbard U, rev-vdW-DF2 forms CoO from its elements with a static energy of -1.58 eV, 32% less in size than r²SCAN+rVV10's -2.33, so it may miss an oxide. The precursor's carbon has no sink in the model's main runs, so any that stays shuts the face, and limits the growth by assumption. A lack of deposition by the precursor alone, or a window's upper end, is therefore no sign that it's stable. In the other limit, if its carbon can also become graphite with no barrier, which may be too easy, the precursor alone first goes on depositing at 150 °C in rev-vdW-DF2. Only bare C atoms and chains become graphite, so any other fragments can jam the face, and delay that by over 100 K. Each functional takes free Co(acac)2 at its own lowest spin, with 1 unpaired electron in rev-vdW-DF2, but 3 in r²SCAN+rVV10. On the face they all began from rev-vdW-DF2's spin, so one that favours another may bind it too weakly, by up to several tenths of an eV. Near or below the simulated amounts of C*, DFT's layers rebuild the face or react, so their saturation is unsure, and a real face may go on reacting.", "rev-vdW-DF2": 0.0, "r²SCAN+rVV10": 0.0, "optB88-vdW": 0.0, "RPBE": 0.0}, {"member": "Co(acac)3", "note": "With no Hubbard U, rev-vdW-DF2 forms CoO from its elements with a static energy of -1.58 eV, 32% less in size than r²SCAN+rVV10's -2.33, so it may miss an oxide. As the precursor lands, a ligand already lets go of much of its hold on the metal, so its binding includes that, and its first barriers aren't those of the whole molecule. Whether a search finds such a form is partly chance, and can make similar precursors' binding differ by over 2 eV. The precursor's carbon has no sink in the model's main runs, so any that stays shuts the face, and limits the growth by assumption. A lack of deposition by the precursor alone, or a window's upper end, is therefore no sign that it's stable. In the other limit, if its carbon can also become graphite with no barrier, which may be too easy, the precursor alone first goes on depositing at 175 °C in rev-vdW-DF2. Only bare C atoms and chains become graphite, so any other fragments can jam the face, and delay that by over 100 K. Near or below the simulated amounts of C*, DFT's layers rebuild the face or react, so their saturation is unsure, and a real face may go on reacting.", "rev-vdW-DF2": 0.0, "r²SCAN+rVV10": 0.0, "optB88-vdW": 0.0, "RPBE": 0.0}, {"member": "Co(iPr-amd)2", "note": "With no Hubbard U, rev-vdW-DF2 forms CoO from its elements with a static energy of -1.58 eV, 32% less in size than r²SCAN+rVV10's -2.33, so it may miss an oxide. As the precursor lands, a ligand already lets go of much of its hold on the metal, so its binding includes that, and its first barriers aren't those of the whole molecule. Whether a search finds such a form is partly chance, and can make similar precursors' binding differ by over 2 eV. The precursor's carbon has no sink in the model's main runs, so any that stays shuts the face, and limits the growth by assumption. A lack of deposition by the precursor alone, or a window's upper end, is therefore no sign that it's stable. In the other limit, if its carbon can also become graphite with no barrier, which may be too easy, the precursor alone first goes on depositing at 375 °C in rev-vdW-DF2. Only bare C atoms and chains become graphite, so any other fragments can jam the face, and delay that by over 100 K. Each functional takes free Co(iPr-amd)2 at its own lowest spin, with 1 unpaired electron in rev-vdW-DF2, but 3 in r²SCAN+rVV10 and 3 in RPBE. On the face they all began from rev-vdW-DF2's spin, so one that favours another may bind it too weakly, by up to several tenths of an eV. Near or below the simulated amounts of C*, DFT's layers rebuild the face or react, so their saturation is unsure, and a real face may go on reacting.", "rev-vdW-DF2": 0.0, "r²SCAN+rVV10": 0.0, "optB88-vdW": 0.0, "RPBE": 0.0}, {"member": "Co(tmeda)Cl2", "note": "With no Hubbard U, rev-vdW-DF2 forms CoO from its elements with a static energy of -1.58 eV, 32% less in size than r²SCAN+rVV10's -2.33, so it may miss an oxide. The precursor's carbon has no sink in the model's main runs, so any that stays shuts the face, and limits the growth by assumption. A lack of deposition by the precursor alone, or a window's upper end, is therefore no sign that it's stable. In the other limit, if its carbon can also become graphite with no barrier, which may be too easy, the precursor alone still stops up to 650 °C in rev-vdW-DF2. Other residues, or fragments that don't reach bare C, can still shut the face, so that is no sign of stability either.", "rev-vdW-DF2": 0.0, "r²SCAN+rVV10": 0.0, "optB88-vdW": 0.0, "RPBE": 0.0}, {"member": "Co2(CO)8", "note": "With no Hubbard U, rev-vdW-DF2 forms CoO from its elements with a static energy of -1.58 eV, 32% less in size than r²SCAN+rVV10's -2.33, so it may miss an oxide. The precursor's carbon has no sink in the model's main runs, so any that stays shuts the face, and limits the growth by assumption. A lack of deposition by the precursor alone, or a window's upper end, is therefore no sign that it's stable. In the other limit, if its carbon can also become graphite with no barrier, which may be too easy, the precursor alone first goes on depositing at 50 °C in rev-vdW-DF2. Only bare C atoms and chains become graphite, so any other fragments can jam the face, and delay that by over 100 K. Near or below the simulated amounts of C*, DFT's layers rebuild the face or react, so their saturation is unsure, and a real face may go on reacting.", "rev-vdW-DF2": 0.0, "r²SCAN+rVV10": 0.0, "optB88-vdW": 0.0, "RPBE": 0.0}, {"member": "CoCl2", "note": "For this halide the functionals may err downhill. rev-vdW-DF2's enthalpy of 1/2 [CoCl2]2(g) → Co(s) + Cl2(g) at 25 °C is 0.99 eV, 40% under ωB97M-V's 1.66 (which uses the metal's measured sublimation), and optB88-vdW's is near it. So their growth, above all by the precursor alone, may be false or begin too cold. With no Hubbard U, rev-vdW-DF2 forms CoO from its elements with a static energy of -1.58 eV, 32% less in size than r²SCAN+rVV10's -2.33, so it may miss an oxide. In rev-vdW-DF2 CoCl2's dose is over 10,000 times its vapour pressure at 50 to 225 °C, so it would probably just condense there. The model doesn't let it, so any growth there may be false.", "rev-vdW-DF2": 0.0, "r²SCAN+rVV10": 0.0, "optB88-vdW": 0.0, "RPBE": 0.0}, {"member": "CoCp(CO)2", "note": "With no Hubbard U, rev-vdW-DF2 forms CoO from its elements with a static energy of -1.58 eV, 32% less in size than r²SCAN+rVV10's -2.33, so it may miss an oxide. The precursor's carbon has no sink in the model's main runs, so any that stays shuts the face, and limits the growth by assumption. A lack of deposition by the precursor alone, or a window's upper end, is therefore no sign that it's stable. In the other limit, if its carbon can also become graphite with no barrier, which may be too easy, the precursor alone first goes on depositing at 225 °C in rev-vdW-DF2. Only bare C atoms and chains become graphite, so any other fragments can jam the face, and delay that by over 100 K. Near or below the simulated amounts of C*, DFT's layers rebuild the face or react, so their saturation is unsure, and a real face may go on reacting.", "rev-vdW-DF2": 0.0, "r²SCAN+rVV10": 0.0, "optB88-vdW": 0.0, "RPBE": 0.0}, {"member": "CoCp2", "note": "With no Hubbard U, rev-vdW-DF2 forms CoO from its elements with a static energy of -1.58 eV, 32% less in size than r²SCAN+rVV10's -2.33, so it may miss an oxide. The precursor's carbon has no sink in the model's main runs, so any that stays shuts the face, and limits the growth by assumption. A lack of deposition by the precursor alone, or a window's upper end, is therefore no sign that it's stable. In the other limit, if its carbon can also become graphite with no barrier, which may be too easy, the precursor alone first goes on depositing at 200 °C in rev-vdW-DF2. Only bare C atoms and chains become graphite, so any other fragments can jam the face, and delay that by over 100 K. Near or below the simulated amounts of C*, DFT's layers rebuild the face or react, so their saturation is unsure, and a real face may go on reacting.", "rev-vdW-DF2": 0.0, "r²SCAN+rVV10": 0.0, "optB88-vdW": 0.0, "RPBE": 0.0}, {"member": "CoH(PF3)4", "note": "With no Hubbard U, rev-vdW-DF2 forms CoO from its elements with a static energy of -1.58 eV, 32% less in size than r²SCAN+rVV10's -2.33, so it may miss an oxide. Growth counts as self-limited at 500 to 525 °C in rev-vdW-DF2; 600 to 650 °C in r²SCAN+rVV10, though it's unlimited at a lower temperature. Only thresholds tell the two apart, so it may still rise in step with the dose. ", "rev-vdW-DF2": 0.0, "r²SCAN+rVV10": 0.0, "optB88-vdW": 0.0, "RPBE": 0.0}], "agreement": {"margin": 25.0, "all methods but RPBE": {"on_each_member's_sign": {"agree": 0, "disagree": 0, "too_close_to_tell": 13}, "on_each_pair's_order": {"agree": 0, "disagree": 0, "too_close_to_tell": 78}}, "all methods": {"on_each_member's_sign": {"agree": 0, "disagree": 0, "too_close_to_tell": 13}, "on_each_pair's_order": {"agree": 0, "disagree": 0, "too_close_to_tell": 78}}, "r²SCAN+rVV10 against rev-vdW-DF2": {"on_each_member's_sign": {"agree": 0, "disagree": 0, "too_close_to_tell": 13}, "on_each_pair's_order": {"agree": 0, "disagree": 0, "too_close_to_tell": 78}, "mean_difference": 0.0, "mean_absolute_difference_as_percent_of_the_mean_size": null, "mean_absolute_difference_in_changes_between_members_as_percent_of_their_mean_size": null}, "optB88-vdW against rev-vdW-DF2": {"on_each_member's_sign": {"agree": 0, "disagree": 0, "too_close_to_tell": 13}, "on_each_pair's_order": {"agree": 0, "disagree": 0, "too_close_to_tell": 78}, "mean_difference": 0.0, "mean_absolute_difference_as_percent_of_the_mean_size": null, "mean_absolute_difference_in_changes_between_members_as_percent_of_their_mean_size": null}, "RPBE against rev-vdW-DF2": {"on_each_member's_sign": {"agree": 0, "disagree": 0, "too_close_to_tell": 13}, "on_each_pair's_order": {"agree": 0, "disagree": 0, "too_close_to_tell": 78}, "mean_difference": 1.92, "mean_absolute_difference_as_percent_of_the_mean_size": null, "mean_absolute_difference_in_changes_between_members_as_percent_of_their_mean_size": null}}}]}